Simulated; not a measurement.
{"reaction": "PtCl2(CO)2 + HBr → PtHBrCl2(CO)2", "what": "Oxidative addition in the gas: the metal inserts into the Br–H bond of HBr.", "about": "One reaction of two uncharged molecules in the gas. The first is a precursor for atomic layer or chemical vapour deposition, a fragment of one or the product of its earlier exchanges, and the other a co-reactant, etchant, by-product or radical that it may meet. Such reactions run where doses overlap, and are only analogues of those on a surface. The reaction was listed by rule, so the same pair may react faster in another way, and its molecules may never have been made. Each is taken as a monomer, though some, such as BH3 and many of Al's, dimerise. Formulas show which atoms are joined, and no multiple bonds.", "method": {"program": "PySCF 2.15.1, in Gaussian basis sets with density fitting. Elements beyond Kr have scalar-relativistic core potentials, and lighter ones no relativity.", "search": "The learned potential OrbMol-v2 searched each molecule's shapes, conformers and spins. It sought the path from random guesses with the bonds half made, and by drawing the free molecules together, and followed each saddle down on both sides. Isomers of one complex are taken to interconvert freely.", "structures": "The lowest few forms of each molecule and the lowest path's saddles were relaxed in ωB97X-D3(BJ), in def2-TZVP with def2-SVP on C and H. So were that path's intermediates, and the reactants' complex and the deepest one where the potential binds them by over 34 kJ/mol, in one whole spin. That functional also gave the harmonic vibrations (by finite differences), the dipoles, the Mayer bond orders and the Hirshfeld charges, whose free atoms are spherical, spin-restricted Hartree–Fock ones.", "energies": "Single points on those structures in def2-TZVPD, with no counterpoise correction. ωB97M-V is the main method, and each molecule has the spin that is lowest in it. Open shells are unrestricted, and so is a singlet saddle, pair's complex or molecule with a partly filled d shell, where ωB97X-D3(BJ) finds that lower. Those states were tested for stability only in that functional, from which the others start. The d⁰ molecules of Cr, Ru and Os were tested too, unless a doubt says otherwise, but are taken as open shells only where all four functionals prefer that by 8 kJ/mol or more, since exact exchange favours it. Other singlet molecules are restricted and untested. r²SCAN has no exact exchange, and usually puts barriers too low. Spin–orbit coupling is left out, but for the levels of free O, OH and halogen atoms, which are from separate first-order PBE0 runs in our DFT code.", "CCSD(T)": "On restricted Hartree–Fock orbitals with a frozen core, in def2-TZVPP, plus MP2's change on going to def2-QZVPP. It isn't extrapolated to a complete basis. Transition metals' outer s and p shells, and the d shells of Ga to Br and In to I, are correlated in these valence bases with no counterpoise correction, which overbinds their saddles and complexes (by up to 26 kJ/mol, or 39%, in a few tests in MP2).", "thermal_terms": "Ideal gases at 1 bar, of rigid rotors with unscaled harmonic vibrations, each in one conformer. The entropy of modes under about 100 cm⁻¹ is damped by Grimme's formula. All the methods share these terms.", "rates": "Transition-state theory from the free reactants over each saddle, with Eckart's tunnelling. That is in series with their meeting, as hard spheres 5 Å across, and with the products' parting, by detailed balance with such a meeting (or for a single product, with its falling apart at kT/h). They're forward rates, in the limit of high pressure, with any complex in a steady state. An error of 10 kJ/mol changes one eightfold at 300 °C. The shared entropies' error can be tenfold too, and isn't in the spread."}, "known_errors": ["Against measurements on small molecules, ωB97M-V missed three of our five marks. Its reaction enthalpies are off by 7 kJ/mol on average (8%) in 27 cases with no transition metal, which passed, and by 20 (24%) in 14 with one, which missed. Its 16 rates of abstraction are off threefold on average, which passed. Its 12 other rates are off twentyfold, and their changes between like cases by 106%, which missed. The worst are its only two of transition metals: Ti(NMe2)4 with NH3 is ten million times too slow, for no known reason, and Fe(CO)4 with H2, which changes spin, 20,000 times too fast. Its 20 activation energies are off by 7 kJ/mol (42%), which missed. In that order CCSD(T), which lacks that Ti case, is off by 6%, 16%, elevenfold, eightfold and 21%. Four more cases have no calculated rate. Nearly all the rates are of silanes and germanes, and none is of Mo, W, Ru, Rh or Ir, nor of an exchange between centres, a silylation, an addition to an oxo or a transfer of O.", "In 47 random cases with a rate, most of them small, a separate search from other random starts gave one over ten times higher in 1 (2%), by 300,000 times, and over ten times lower in 2.", "DFT refines only the potential's lowest saddle for a stage, unless that fails. "], "molecules": {"PtCl2(CO)2": {"spin": "singlet", "charges_e": ["Pt +0.33"], "dipole_D": 5.68, "symmetry_number": 2}, "HBr": {"spin": "singlet", "reacting_bonds": ["Br–H 1.42 Å, order 0.99"], "charges_e": ["Br -0.10"], "dipole_D": 0.95, "symmetry_number": 1}, "PtHBrCl2(CO)2": {"spin": "singlet", "reacting_bonds": ["Pt–Br 2.45 Å, order 0.75", "Pt–H 1.53 Å, order 0.82"], "charges_e": ["Pt +0.43"], "dipole_D": 4.46, "symmetry_number": 1}}, "the_parted_bond_in_the_product": "Br–H 2.85 Å, order 0.00", "reaction_enthalpy_at_298_K_kJ_mol": {"ωB97M-V": 86.7, "PW6B95-D3(BJ)": 95.4, "PBE0-D3(BJ)": 92.2, "r²SCAN-D4": 89.2, "CCSD(T)": 81.4, "range": "14.0 kJ/mol, 16% of their mean size", "signs": "agree"}, "of_which_zero_point_kJ_mol": 8.4, "reaction_entropy_at_298_K_J_mol_K": -131.2, "ωB97M-V_reaction_free_energy_at_1_bar_kJ_mol": {"100 °C": 136.1, "200 °C": 149.9, "300 °C": 163.7, "400 °C": 177.5}, "paths": [{"whole_spin": "singlet", "tries": 192, "path": "The lowest found. A lower one may exist.", "stages": [{"saddle_between": "the reactants' complex and the product, by descents in DFT", "imaginary_mode_cm-1": "650i", "enthalpy_over_the_free_reactants_at_298_K_kJ_mol": {"ωB97M-V": 164.3, "PW6B95-D3(BJ)": 165.3, "PBE0-D3(BJ)": 158.6, "r²SCAN-D4": 155.0, "CCSD(T)": 162.5, "range": "10.3 kJ/mol, 6% of their mean size", "signs": "agree"}, "of_which_zero_point_kJ_mol": -0.5, "entropy_at_298_K_J_mol_K": -137.3, "parting": ["Br–H 1.78 Å, order 0.47"], "forming": ["Pt–Br 2.62 Å, order 0.47", "Pt–H 1.66 Å, order 0.50"], "charge_on_the_first_reactants_atoms_e": 0.1, "structure_Å": "Pt 0.00 0.00 0.00; C 0.79 -0.55 -1.69; O 1.28 -0.89 -2.65; C -0.61 0.40 1.80; O -0.94 0.62 2.85; Cl -0.83 -2.17 0.26; Cl 2.24 0.53 0.75; Br -0.84 2.28 -0.96; H -1.37 0.60 -0.72"}]}], "rates": {"°C": [100, 200, 300, 400], "log10_rate_constant_cm3_per_molecule_and_s": {"ωB97M-V": [-36.6, -31.7, -28.5, -26.2], "PW6B95-D3(BJ)": [-36.7, -31.8, -28.6, -26.3], "PBE0-D3(BJ)": [-35.8, -31.0, -27.9, -25.7], "r²SCAN-D4": [-35.3, -30.6, -27.6, -25.5], "CCSD(T)": [-36.3, -31.5, -28.3, -26.0], "range": [1.4, 1.2, 1.0, 0.8]}, "ωB97M-V_log10_chance_per_collision": [-27.0, -22.2, -19.0, -16.8], "ωB97M-V_limited_at_300_°C_by": "a saddle", "ωB97M-V_tunnelling_factor_at_the_highest_saddle": [1.3, 1.2, 1.1, 1.1]}, "doubts": ["A single product has to lose its energy in collisions, so at a reactor's low pressure the rate can be far lower, or the product may fall apart in another way."], "run_times": ["search over shapes, conformers and spins, with the learned potential OrbMol-v2, 3 runs (2 to 9 atoms): 14 to 38 s each on 4 vCPUs (AMD EPYC).", "ωB97X-D3(BJ) relaxations and vibrations, and single points in four functionals, in PySCF (7 atoms): 2,332 s on 16 vCPUs (AMD EPYC).", "ωB97X-D3(BJ) relaxations and vibrations, and single points in four functionals, in PySCF (2 atoms): 10 s on 4 vCPUs (AMD EPYC).", "ωB97X-D3(BJ) relaxations and vibrations, and single points in four functionals, in PySCF (9 atoms): 1,734 s on 8 vCPUs (AMD EPYC).", "search for a reaction's path, with the learned potential OrbMol-v2, 2 runs (9 atoms): 197 to 336 s each on 16 vCPUs (AMD EPYC).", "ωB97X-D3(BJ) saddle search and vibrations, and single points in four functionals, in PySCF (9 atoms): 2,151 s on 8 vCPUs (AMD EPYC).", "CCSD(T) in a triple-zeta basis, and MP2 in that and a quadruple-zeta one, in PySCF, 3 runs (7 to 9 atoms): 822 to 5,157 s each on 16 vCPUs (AMD EPYC).", "CCSD(T) in a triple-zeta basis, and MP2 in that and a quadruple-zeta one, in PySCF (2 atoms): 6 s on 4 vCPUs (AMD EPYC)."]}